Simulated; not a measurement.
{"property": "how strain changes a point defect's energies", "host": "rutile GeO2", "formula": "GeO2", "defect": "Pt on a site of Ge", "symbol": "Pt_Ge", "method": "Plane-wave PAW DFT, in a supercell of 144 sites with one k-point away from Γ, Gaussian smearing of 0.01 eV and no symmetry, at 0 K and without vibrations, dispersion or spin–orbit coupling. Each charge starts from its own lowest site, structure and spin, which a search of many sites, rebonded shapes and random moves had found in r²SCAN and HSE06, without strain. HSE06 relaxed the atoms to 0.005 eV/Å without strain, and to 0.01 at each strain of the series. DD-r²SCAN and r²SCAN each moved the atoms again, without strain. Each method has its own lattice and elastic constants, and its cutoff's middle is 510 eV in HSE06, 570 eV in DD-r²SCAN and 570 eV in r²SCAN. DD-r²SCAN is a dielectric-dependent global hybrid on r²SCAN, whose 24.9% of exact exchange is the inverse of r²SCAN's optical permittivity. G₀W₀ gives only the slope of the host's gap, on r²SCAN's orbitals and lattice and among 4×4×4 k-points, and warned that its gap or screening isn't converged. Each relaxed cell was searched for lower electronic states, with an open shell's net spin held. A strained one starts from the unstrained structure and magnetic order, so another form may come lower under strain. Dipoles come from the stress less the perfect supercell's, averaged over the defect's own symmetry. Charged formation energies have Kumagai and Oba's correction, with r²SCAN's static permittivity and its slope in the strain. Their dipoles take the band edge's own slope, in place of the program's estimated offset.", "known_error": "Against measurements, and as a share of their mean size, HSE06 missed the volumes of 12 dopants in Si, Ge, GaAs and diamond by 20% on average, the pressure shifts of 16 levels in Si, Ge, GaAs and InP by 19%, and the traceless dipoles of 6 defects in Si and diamond by 26%, with every clear sign right. Most of those levels' shifts are largely the band's own. No other host was checked, and so no oxide or nitride.", "definitions": "Strain and stress are positive in tension. The conventional cell's a lies along x and its b in the plane of x and y, and tensors are listed as xx, yy, zz, yz, xz and xy. The elastic dipole is minus the formation energy's slope in the strain, with the atoms' chemical potentials fixed. The relaxation volume is that energy's slope in the pressure, where 1 Å³ is 6.24 meV/GPa. It's the crystal's change of volume at a fixed number of sites. An atom's listed neighbours are only its nearest, and may leave out bonds that are over about a tenth longer. A charged defect's values depend on where its electrons go, and have the Fermi level tied to the valence band's top unless they name the conduction band. Where a strain splits either edge, dipoles and slopes take its mean, while the series takes the highest valence state and the lowest conduction one. Under biaxial strain the crystal is a film on the named plane with a free face, and under uniaxial stress a bar along the named direction with free sides, both by linear elasticity. The values hold only for the printed form and its copies under the host's symmetry. Any form on an unlike site or along an unlike bond wasn't strained, though it can lie close in energy and have slopes of the other sign.", "notes": ["All the methods share a supercell and k-point that needn't have the host's symmetry. Where an unpaired electron has nearly equal orbitals to choose from, that can pick one or turn the dipole.", "At a biaxial strain of +2% in HSE06, the charge +1 may have changed its form, as its energy is 27 meV lower than the stresses account for."], "host_crystal": {"space_group": "P4_2/mnm", "a_b_c_Å": {"HSE06": [4.408, 4.408, 2.861], "DD-r²SCAN": [4.369, 4.369, 2.844], "r²SCAN": [4.412, 4.412, 2.87]}, "volume_per_atom_Å3": {"HSE06": 9.27, "DD-r²SCAN": 9.05, "r²SCAN": 9.31}, "bulk_modulus_GPa": {"HSE06": 244, "DD-r²SCAN": 274, "r²SCAN": 241}, "elastic_constants_in_HSE06_GPa": {"C11": 330, "C12": 179, "C13": 183, "C33": 603, "C44": 158, "C66": 261}, "band_gap_eV": {"HSE06": 3.85, "DD-r²SCAN": 5.43, "r²SCAN": 2.5}, "gap_under_pressure_meV_per_GPa": {"HSE06": 52.8, "DD-r²SCAN": 52.1, "r²SCAN": 51.4, "G₀W₀": 64.3}, "dipole_to_add_per_unit_charge_for_the_conduction_band_in_HSE06_eV": [11.6, 11.6, 20.1, 0.0, 0.0, 0.0]}, "states": [{"charge": 1, "net_spin_μB": 1, "structure_in_HSE06": {"point_group_within_0.04_Å": "mmm", "in_words": "One Pt has 6 O at 1.91 to 1.94 Å, and lies on a site of Ge, which in the perfect crystal has 6 neighbours at a mean 1.88 Å. The largest moments, in μB, are 0.43 on Pt, 0.14 on O and 0.14 on O.", "nearest_atoms_Å": ["Pt 0.00 0.00 0.00", "O -1.35 1.35 0.00", "O 1.35 -1.35 0.00", "O -0.86 -0.86 1.51", "O 0.86 0.86 1.51", "O -0.86 -0.86 -1.51", "O 0.86 0.86 -1.51"]}, "Bader_charges_and_volumes_in_HSE06": "Pt +2.01 e and 10.9 Å³; the perfect host's Ge +2.64 e and 5.9 Å³; the perfect host's O -1.32 e and 11.0 Å³", "elastic_dipole_eV": {"HSE06": [5.3, 5.3, 13.4, 0.0, 0.0, 1.0], "DD-r²SCAN": [5.9, 5.9, 14.8, 0.0, 0.0, 0.9], "r²SCAN": [6.2, 6.2, 13.7, 0.0, 0.0, 0.8]}, "relaxation_volume_Å3": {"HSE06": 4.3, "DD-r²SCAN": 4.3, "r²SCAN": 4.9}, "relaxation_volume_with_the_Fermi_level_at_the_conduction_band_Å3": {"HSE06": 12.7, "DD-r²SCAN": 12.7, "r²SCAN": 13.1}, "slopes_of_the_formation_energy": {"meV_per_%_of_biaxial_strain": {"(0 0 1)": {"HSE06": -25, "DD-r²SCAN": -29, "r²SCAN": -39}}, "meV_per_%_of_strain_under_uniaxial_stress": {"[1 0 0]": {"HSE06": -7, "DD-r²SCAN": -8, "r²SCAN": -10}}}}, {"charge": 0, "net_spin_μB": 0, "structure_in_HSE06": {"point_group_within_0.1_Å": "mmm", "in_words": "One Pt has 6 O at 1.96 Å, and lies on a site of Ge, which in the perfect crystal has 6 neighbours at a mean 1.88 Å.", "nearest_atoms_Å": ["Pt 0.00 0.00 0.00", "O -1.39 1.39 0.00", "O 1.39 -1.39 0.00", "O -0.87 -0.87 1.53", "O 0.87 0.87 1.53", "O -0.87 -0.87 -1.53", "O 0.87 0.87 -1.53"]}, "Bader_charges_and_volumes_in_HSE06": "Pt +1.81 e and 11.5 Å³", "elastic_dipole_eV": {"HSE06": [6.0, 6.0, 13.0, 0.0, 0.0, -0.7], "DD-r²SCAN": [7.1, 7.1, 14.2, 0.0, 0.0, -0.9], "r²SCAN": [6.5, 6.5, 13.6, 0.0, 0.0, -0.8]}, "relaxation_volume_Å3": {"HSE06": 4.6, "DD-r²SCAN": 4.8, "r²SCAN": 5.1}, "slopes_of_the_formation_energy": {"meV_per_%_of_biaxial_strain": {"(0 0 1)": {"HSE06": -40, "DD-r²SCAN": -55, "r²SCAN": -47}}, "meV_per_%_of_strain_under_uniaxial_stress": {"[1 0 0]": {"HSE06": -11, "DD-r²SCAN": -14, "r²SCAN": -12}}}}], "levels": [{"transition": "(+1/0)", "above_the_valence_band_eV": {"HSE06": 0.48, "DD-r²SCAN": 0.94, "r²SCAN": 0.04}, "growth_of_its_distance_from_the_valence_band_meV_per_GPa": {"HSE06": 2, "DD-r²SCAN": 3, "r²SCAN": 1}, "growth_of_its_distance_from_the_conduction_band_meV_per_GPa": {"HSE06": 51, "DD-r²SCAN": 49, "r²SCAN": 50}}], "agreement_of_the_methods": "Each of the defect's volumes and slopes has 3 methods. Of the 8 that aren't close to zero, they agree on every sign, and their range is a median 17% of the largest size.", "series_in_HSE06": {"hydrostatic_pressure": {"volume_change_%": [-1.5, 0.0, 1.5], "pressure_GPa": [3.84, 0.0, -3.49], "band_gap_eV": [4.052, 3.854, 3.665], "charge_+1": {"change_in_formation_energy_meV": [101, 0, -96], "the_same_at_the_conduction_band_meV": [299, 0, -285], "mean_distance_from_Pt_to_its_6_nearest_O_Å": [1.925, 1.931, 1.938]}, "charge_0": {"change_in_formation_energy_meV": [109, 0, -101], "mean_distance_from_Pt_to_its_6_nearest_O_Å": [1.954, 1.962, 1.969]}, "(+1/0)_above_the_valence_band_eV": [0.488, 0.48, 0.475]}, "biaxial_strain_on_(0 0 1)": {"strain_%": [-2.0, -1.0, 0.0, 1.0, 2.0], "stress_GPa": [-8.97, -4.23, 0.0, 3.73, 6.98], "volume_change_per_unit_strain": 1.39, "band_gap_eV": [4.126, 3.977, 3.854, 3.756, 3.685], "rise_of_the_valence_top_beyond_its_mean_slope_meV": [-15, -4, 0, -4, -15], "charge_+1": {"change_in_formation_energy_meV": [58, 26, 0, -22, -83], "the_same_at_the_conduction_band_meV": [330, 150, 0, -120, -251], "mean_distance_from_Pt_to_its_6_nearest_O_Å": [1.921, 1.926, 1.931, 1.936, 1.943]}, "charge_0": {"change_in_formation_energy_meV": [116, 50, 0, -31, -44], "mean_distance_from_Pt_to_its_6_nearest_O_Å": [1.949, 1.956, 1.962, 1.968, 1.973]}, "(+1/0)_above_the_valence_band_eV": [0.539, 0.503, 0.48, 0.471, 0.518]}, "uniaxial_stress_along_[1 0 0]": {"strain_%": [-1.0, 0.0, 1.0], "stress_GPa": [-2.19, 0.0, 2.19], "volume_change_per_unit_strain": 0.38, "band_gap_eV": [3.891, 3.854, 3.829], "rise_of_the_valence_top_beyond_its_mean_slope_meV": [-7, 0, -6], "charge_+1": {"change_in_formation_energy_meV": [-2, 0, -14], "the_same_at_the_conduction_band_meV": [36, 0, -39], "mean_distance_from_Pt_to_its_6_nearest_O_Å": [1.93, 1.931, 1.933]}, "charge_0": {"change_in_formation_energy_meV": [9, 0, -13], "mean_distance_from_Pt_to_its_6_nearest_O_Å": [1.96, 1.962, 1.964]}, "(+1/0)_above_the_valence_band_eV": [0.491, 0.48, 0.482]}}, "run_times": ["HSE06 relaxation and search for lower states of the perfect supercell, in the DFT code (144 atoms): 21 s on one H200.", "HSE06 relaxation and search for lower states, in the DFT code, 3 runs (144 atoms): 32 to 54 s each on one H100.", "HSE06 relaxations and searches for lower states under strain of the perfect supercell, in the DFT code, 2 runs (144 atoms): 35 to 42 s each on one H200.", "HSE06 relaxations and searches for lower states under strain of the perfect supercell, in the DFT code (144 atoms): 75 s on one H100.", "HSE06 relaxations and searches for lower states under strain, in the DFT code, 2 runs (144 atoms): 201 to 219 s each on one H100.", "DD-r²SCAN relaxation and search for lower states of the perfect supercell, in the DFT code (144 atoms): 28 s on one H200.", "DD-r²SCAN relaxation and search for lower states, in the DFT code, 2 runs (144 atoms): 37 to 58 s each on one H100.", "r²SCAN relaxation and search for lower states of the perfect supercell, in the DFT code (144 atoms): 155 s on 8 vCPUs (Intel Xeon).", "r²SCAN relaxation and search for lower states, in the DFT code, 2 runs (144 atoms): 230 to 303 s each on 8 vCPUs (AMD EPYC 9755)."]}